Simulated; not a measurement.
{"formula": "La2EuGe2S8", "space_group": "Cc", "property": "orbital make-up of the electronic states", "method": {"name": "r²SCAN+rVV10, with Löwdin's projections of the states", "program": "our DFT code", "known_error": "In our tests on 61 crystals, our DFT code and VASP agreed within 0.05 eV on a centre and 1 point on a share nine times in ten, but another choice of orbitals often changes a share by 10 to 60% of itself, and typically moves a centre by 0.1 eV, or by 0.3 for an early metal's d and 0.7 for a metal's p."}, "notes": ["Our DFT code projects the states on free atoms' orbitals, made orthogonal by Löwdin's method, and our own script averages over energy, so counts and shares are approximate.", "A shell's centre is the mean energy of the middle 80% of its filled states, over all its element's atoms, and its marks are the means around their 10% and 90% points. Its count includes its share of the bonds, so a formally empty shell has one too.", "Energies are from the valence-band top, and states are counted down to −12 eV, or −17 for La 5d, Eu 5d, Ge 4s, Ge 4p and S 3p. A shell may have gaps between its marks, so its centre is a mean and needn't be a level. Weight in a distant band can pull a mark far out, and the centre too.", "The shares of the highest filled and the lowest empty state are means over any states that are degenerate with them. Those within 0.3 eV can differ, since a flatter band nearby can outweigh that state.", "The rest of the states lies in shells that aren't named, such as most elements' outer s, or in no orbital, as between the atoms. Most metals' empty p shells aren't projected on, so their neighbours' counts and shares take in part of that weight.", "The d shells of La and Eu are wide enough to take in part of the neighbours' states, so their weight in the filled states can be too high.", "The f shell of La is empty in the free atom, so its count is mixed in from other states, and its weight in the filled states depends much on the projection.", "r²SCAN puts the empty f levels of La too low, so their share of the lowest empty states can be too high.", "These states are calculated without spin–orbit coupling, which would split Eu 4f.", "The remaining notes are on the crystal's structure and ground state.", "r²SCAN can make the volume of a compound of divalent Eu 5% too small.", "r²SCAN puts europium's filled 4f states too high, so the real gap may be much wider than r²SCAN's.", "r²SCAN+rVV10 can choose the wrong magnetic order, or give one to a crystal that really has none."], "caution": "The crystal's structure or ground state is in some doubt; see the notes after the results.", "values": {"filled_shells": {"La 5d": {"electrons_per_atom": 1.6, "centre_eV": null, "lower_mark_eV": null, "upper_mark_eV": -3.1}, "La 4f": {"electrons_per_atom": 0.2, "centre_eV": -3.55, "lower_mark_eV": -5.3, "upper_mark_eV": -2.5}, "Eu 5d": {"electrons_per_atom": 1.2, "centre_eV": null, "lower_mark_eV": null, "upper_mark_eV": -2.9}, "Eu 4f": {"electrons_per_atom": 6.9, "centre_eV": -0.07, "lower_mark_eV": -0.2, "upper_mark_eV": 0.0}, "Ge 4s": {"electrons_per_atom": 1.1, "centre_eV": -11.84, "lower_mark_eV": -15.8, "upper_mark_eV": -8.7}, "Ge 4p": {"electrons_per_atom": 2.1, "centre_eV": null, "lower_mark_eV": null, "upper_mark_eV": -5.0}, "S 3p": {"electrons_per_atom": 4.6, "centre_eV": -4.2, "lower_mark_eV": -6.6, "upper_mark_eV": -2.7}}, "shares_within_0.3_eV_of_the_valence_band_top_percent": {"Eu 4f": 98, "S 3p": 1}, "shares_within_0.3_eV_of_the_conduction_band_bottom_percent": {"La 5d": 32, "S 3p": 21, "Ge 4s": 20, "La 4f": 10, "Eu 5d": 6, "Eu 4f": 2, "Ge 4p": 2, "the rest": 8}, "shares_of_the_highest_filled_state_percent": {"Eu 4f": 96, "S 3p": 2, "Eu 5d": 1}, "shares_of_the_lowest_empty_state_percent": {"La 5d": 26, "Ge 4s": 22, "S 3p": 21, "Eu 5d": 9, "La 4f": 9, "Eu 4f": 3, "Ge 4p": 1, "the rest": 8}, "other_spins_edge_below_the_valence_band_top_eV": 2.28, "other_spins_edge_above_the_conduction_band_bottom_eV": 0.05, "top_and_bottom_have_opposite_spins": false}, "structure": {"cell": {"a": 15.579, "b": 9.071, "c": 10.372, "beta": 119.22}, "sites": [["La", "4a", 0, 0.0629, 0], ["La", "4a", 0.1571, 0.4059, 0.5036], ["Eu", "4a", 0.335, 0.082, 0.0092], ["Ge", "4a", 0.0896, 0.2566, 0.7736], ["Ge", "4a", 0.4101, 0.255, 0.7343], ["S", "4a", 0.0604, 0.153, 0.3129], ["S", "4a", 0.0856, 0.4869, 0.7011], ["S", "4a", 0.1686, 0.1206, 0.6873], ["S", "4a", 0.1672, 0.2528, 0.0195], ["S", "4a", 0.3299, 0.2562, 0.4882], ["S", "4a", 0.3282, 0.4001, 0.8071], ["S", "4a", 0.4265, 0.0335, 0.8267], ["S", "4a", 0.4411, 0.3349, 0.1888]], "relaxed_in": "r²SCAN+rVV10", "starting_structure": "a guess, made by putting other elements into another crystal's structure, and relaxing or resizing it with learned potentials"}, "ground_state": {"method": "r²SCAN+rVV10", "program": "our DFT code", "energy_above_hull_meV_per_atom": 0, "magnetic_order": "ferromagnetic", "kind_of_order_is_decided_in_this_method": false}, "notes_on_the_results": {"notes": ["Part of La 5d lies far down, among the s bands, which pull its lower mark down to −13.8 eV, and can pull its centre too, which comes out at −5.45 eV, so neither is given as a value.", "Part of Eu 5d lies far down, among the s bands, which pull its lower mark down to −14.5 eV, and can pull its centre too, which comes out at −6.20 eV, so neither is given as a value.", "Part of Ge 4p lies far down, among the s bands, which pull its lower mark down to −14.2 eV, and can pull its centre too, which comes out at −8.26 eV, so neither is given as a value.", "The remaining notes are on the crystal's structure and ground state.", "The magnetic order is undecided, since the lowest states are too close to rank with confidence."]}, "run_times": {"this_property": ["Our DFT code, r²SCAN+rVV10 single point with density of states (26 atoms, 4×4×4 k-mesh, 384-point k-mesh for the density of states, spin-polarised): 5.2 min on 16 vCPUs (AMD EPYC)."]}}